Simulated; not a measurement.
{"formula": "ZrMn4Pt15", "space_group": "P4/mmm", "property": "orbital make-up of the electronic states", "method": {"name": "r²SCAN, with Löwdin's projections of the states", "program": "our DFT code", "known_error": "In our tests on 61 crystals, our DFT code and VASP agreed within 0.05 eV on a centre and 1 point on a share nine times in ten, but another choice of orbitals often changes a share by 10 to 60% of itself, and typically moves a centre by 0.1 eV, or by 0.3 for an early metal's d and 0.7 for a metal's p."}, "notes": ["Our DFT code projects the states on free atoms' orbitals, made orthogonal by Löwdin's method, and our own script averages over energy, so counts and shares are approximate.", "A shell's centre is the mean energy of the middle 80% of its filled states, over all its element's atoms, and its marks are the means around their 10% and 90% points. Its count includes its share of the bonds, so a formally empty shell has one too.", "Energies are from the Fermi level, and states are counted down to −12 eV, or −17 for Zr 4d. A shell may have gaps between its marks, so its centre is a mean and needn't be a level. Weight in a distant band can pull a mark far out, and the centre too.", "Densities of states are of both spins, and are converged to about 5%, except beside narrow peaks and in dips. Those at the Fermi level are averaged over about 0.1 eV, so beside a steep edge they take in its tail.", "The rest of the states lies in shells that aren't named, such as most elements' outer s, or in no orbital, as between the atoms. Most metals' empty p shells aren't projected on, so their neighbours' counts and shares take in part of that weight.", "These states are calculated without spin–orbit coupling, which would split Pt 5d.", "The remaining notes are on the crystal's structure and ground state.", "r²SCAN can give a metal moments that are too large, or that the real one lacks, and can choose the wrong order."], "structure": {"cell": {"a": 3.936, "c": 19.647}, "sites": [["Zr", "1a", 0, 0, 0], ["Mn", "2g", 0, 0, 0.205], ["Mn", "2g", 0, 0, 0.4012], ["Pt", "1c", 0.5, 0.5, 0], ["Pt", "2e", 0, 0.5, 0.5], ["Pt", "2h", 0.5, 0.5, 0.203], ["Pt", "2h", 0.5, 0.5, 0.4012], ["Pt", "4i", 0, 0.5, 0.1034], ["Pt", "4i", 0, 0.5, 0.3025]], "relaxed_in": "r²SCAN", "starting_structure": "a guess, made by putting other elements into a known structure and scaling its cell"}, "values": {"filled_shells": {"Zr 4d": {"electrons_per_atom": 2.9, "centre_eV": -3.77, "lower_mark_eV": -6.4, "upper_mark_eV": -0.9}, "Mn 3d": {"electrons_per_atom": 5.5, "centre_eV": -2.85, "lower_mark_eV": -5.2, "upper_mark_eV": -0.9}, "Pt 5d": {"electrons_per_atom": 9.0, "centre_eV": -3.47, "lower_mark_eV": -5.9, "upper_mark_eV": -1.0}}, "states_at_the_fermi_level_per_eV_per_atom": 0.7, "mean_states_per_eV_per_atom_in_ranges_from_the_fermi_level": {"−1.5 to 0 eV": 1.0, "−0.3 to 0 eV": 0.74, "0 to 0.3 eV": 0.61, "0 to 1.5 eV": 0.29}, "shares_at_the_fermi_level_percent": {"Pt 5d": 81, "Mn 3d": 5, "Zr 4d": 2, "the rest": 12}, "states_at_the_fermi_level_per_eV_per_atom_of_its_element": {"Zr 4d": 0.31, "Mn 3d": 0.19, "Pt 5d": 0.75}}, "ground_state": {"method": "r²SCAN", "program": "our DFT code", "energy_above_hull_meV_per_atom": 4, "magnetic_order": "ferromagnetic"}, "notes_on_the_results": {"notes": ["Within 1.5 eV of the Fermi level the density of states, per eV and atom and averaged over about 0.1 eV, is highest (1.40) at −0.85 eV. Within 1.5 eV of the Fermi level it is lowest (0.096) at +1.10 eV."]}, "run_times": {"this_property": ["Our DFT code, r²SCAN single point with density of states (20 atoms, 243 k-points, 1,156-point k-mesh for the density of states, spin-polarised): 2.9 min on 16 vCPUs (Intel Xeon)."]}}